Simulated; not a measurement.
{"material": "amorphous Si₉₀Sc₁₀ oxide", "family": "silicate, aluminate and oxynitride glasses", "design": {"Al": 0, "Mg": 0, "Sr": 0, "La": 0, "Y": 0, "Sc": 10, "Ta": 0, "Ti": 0, "nitrogen": 0}, "nominal_atomic_percent": {"Si": 30.51, "Sc": 3.39, "O": 66.1}, "method": "One small cell of this glass, which a learned potential quenched from the melt. r²SCAN in the DFT code relaxed the atoms without spin, in a cell whose volume the potential had set, and HSE06 was run on the result. A gap lies between a cell's highest filled and lowest empty levels at Γ, so tail and defect states count. The formation energy is from the elements' crystals and O₂ and N₂ molecules, with no correction. The quench is many orders of magnitude faster than any real melt's, and the glass has no hydrogen or pores, so a deposited film may be denser or lighter. This composition may crystallise or unmix when it is really melted.", "check_against_measurements": "None of these values has been checked against measurements.", "atoms_in_the_cell": {"O": 53, "Sc": 2, "Si": 25}, "shows_crystalline_order": false, "formation_energy_ev_per_atom": -2.952, "r2scan_gap_ev": 4.958, "hse06_gap_ev": 6.242, "relaxation": {"converged": true, "steps": 6, "energy_change_ev": -0.054, "largest_force_left_ev_per_angstrom": 0.045}, "structure_from_the_learned_potential": {"cubic_cell_side_angstrom": 10.635, "positions_angstrom": {"O": [[8.291, 0.007, 6.392], [0.06, 10.146, 5.04], [10.477, 4.123, 9.173], [9.105, 6.53, 4.633], [1.733, 10.593, 9.415], [10.579, 6.806, 9.229], [8.024, 3.443, 9.812], [4.998, 6.85, 3.792], [10.569, 10.508, 7.572], [1.874, 3.158, 2.287], [1.362, 5.827, 2.609], [1.332, 8.493, 3.186], [3.854, 9.34, 10.395], [5.714, 5.741, 8.667], [8.037, 2.981, 3.104], [10.435, 3.797, 3.532], [4.124, 0.849, 8.849], [10.291, 5.74, 6.952], [6.721, 9.036, 3.994], [9.541, 9.325, 2.949], [0.281, 7.613, 1.0], [2.074, 4.332, 4.663], [8.395, 7.52, 10.586], [4.557, 9.073, 2.448], [5.825, 1.686, 2.819], [5.265, 5.69, 6.197], [3.614, 3.263, 6.508], [5.735, 8.052, 7.267], [6.959, 5.258, 4.156], [6.835, 1.941, 5.356], [3.486, 9.33, 7.702], [9.523, 8.292, 6.515], [9.817, 3.083, 1.004], [5.603, 10.52, 6.453], [10.097, 1.502, 9.607], [7.409, 9.51, 1.467], [7.75, 6.373, 6.95], [8.837, 5.217, 2.215], [2.953, 7.426, 1.286], [3.074, 1.916, 4.216], [5.807, 1.401, 0.082], [6.69, 1.413, 8.093], [7.532, 7.216, 2.447], [5.328, 3.69, 1.106], [4.278, 8.849, 5.147], [2.024, 5.286, 8.259], [5.054, 3.273, 8.99], [10.068, 9.413, 9.896], [3.604, 1.456, 1.621], [5.692, 7.636, 0.585], [1.263, 0.472, 2.844], [8.036, 0.543, 3.534], [4.591, 4.165, 4.205]], "Sc": [[6.329, 4.359, 10.152], [3.869, 4.589, 7.872]], "Si": [[9.744, 9.893, 6.345], [4.738, 9.195, 6.665], [5.452, 1.692, 9.137], [2.417, 1.672, 2.729], [7.93, 9.679, 3.014], [10.002, 7.838, 10.325], [8.143, 6.068, 3.401], [0.122, 0.068, 9.16], [9.196, 6.724, 6.263], [9.287, 3.674, 2.401], [6.894, 0.829, 6.572], [7.125, 1.836, 3.738], [3.359, 3.357, 4.94], [1.495, 7.342, 2.029], [6.192, 6.508, 7.323], [5.111, 2.112, 1.419], [4.253, 8.37, 0.997], [5.172, 8.482, 3.835], [0.396, 9.813, 3.478], [3.263, 10.156, 9.113], [9.584, 3.032, 10.006], [1.295, 4.344, 3.249], [0.413, 5.461, 8.404], [7.246, 7.951, 1.021], [5.424, 5.486, 4.543]]}}, "structure_relaxed_by_dft": {"cubic_cell_side_angstrom": 10.635, "positions_angstrom": {"O": [[8.293, 0.007, 6.382], [0.067, 10.128, 5.059], [10.459, 4.121, 9.175], [9.111, 6.561, 4.633], [1.739, 10.581, 9.418], [10.572, 6.797, 9.232], [8.019, 3.432, 9.839], [5.006, 6.865, 3.77], [10.564, 10.51, 7.592], [1.874, 3.149, 2.295], [1.37, 5.821, 2.601], [1.346, 8.49, 3.189], [3.868, 9.352, 10.399], [5.675, 5.733, 8.657], [8.027, 2.999, 3.115], [10.431, 3.82, 3.546], [4.125, 0.835, 8.804], [10.275, 5.733, 6.947], [6.727, 9.054, 4.0], [9.547, 9.319, 2.952], [0.282, 7.597, 1.007], [2.085, 4.328, 4.655], [8.396, 7.531, 10.601], [4.571, 9.093, 2.449], [5.827, 1.668, 2.803], [5.234, 5.698, 6.182], [3.646, 3.273, 6.486], [5.722, 8.037, 7.266], [6.966, 5.288, 4.174], [6.813, 1.917, 5.341], [3.482, 9.296, 7.715], [9.502, 8.293, 6.544], [9.826, 3.11, 1.019], [5.605, 10.505, 6.467], [10.107, 1.497, 9.63], [7.408, 9.533, 1.472], [7.729, 6.37, 6.945], [8.818, 5.229, 2.221], [2.96, 7.436, 1.282], [3.106, 1.92, 4.202], [5.793, 1.385, 0.054], [6.691, 1.429, 8.074], [7.537, 7.252, 2.463], [5.35, 3.671, 1.09], [4.279, 8.849, 5.148], [2.007, 5.275, 8.233], [5.032, 3.256, 8.988], [10.089, 9.407, 9.914], [3.603, 1.451, 1.607], [5.702, 7.652, 0.589], [1.268, 0.468, 2.864], [8.066, 0.552, 3.527], [4.598, 4.172, 4.174]], "Sc": [[6.32, 4.335, 10.134], [3.841, 4.574, 7.862]], "Si": [[9.744, 9.89, 6.362], [4.732, 9.183, 6.671], [5.449, 1.677, 9.117], [2.425, 1.666, 2.728], [7.939, 9.691, 3.013], [10.01, 7.834, 10.329], [8.144, 6.091, 3.41], [0.127, 0.066, 9.177], [9.182, 6.727, 6.272], [9.286, 3.691, 2.418], [6.896, 0.818, 6.565], [7.128, 1.831, 3.734], [3.371, 3.361, 4.922], [1.501, 7.336, 2.033], [6.169, 6.493, 7.316], [5.119, 2.094, 1.398], [4.256, 8.389, 1.005], [5.178, 8.495, 3.839], [0.405, 9.803, 3.497], [3.265, 10.147, 9.106], [9.582, 3.027, 10.024], [1.296, 4.34, 3.25], [0.401, 5.451, 8.398], [7.254, 7.977, 1.033], [5.417, 5.5, 4.537]]}}, "run_times": ["a learned potential's quench at 7 K/ps in LAMMPS, 4 melts to a run, 4 runs (399 to 401 atoms): 4,799 to 5,319 s each on 4 vCPUs (AMD EPYC).", "a learned potential's quench of 6 small cells in LAMMPS (80 atoms): 311 s on 4 vCPUs (AMD EPYC).", "r²SCAN relaxation, 6 runs (80 to 82 atoms): 26 to 170 s each on 16 vCPUs (Intel Xeon).", "r²SCAN single point, 6 runs (80 to 82 atoms): 6 to 13 s each on 16 vCPUs (Intel Xeon).", "HSE06 single point, 6 runs (80 to 82 atoms): 20 to 34 s each on 16 vCPUs (Intel Xeon)."]}